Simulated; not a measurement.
{"series": "Defects on a site of Sc in bixbyite Sc2O3, at the charge -1", "what_changes": "the guest", "about": "These values are gathered from the members' own records, and the series may have further members that aren't given here. A pair of members is compared in the methods that have both. The methods disagree on it if two put it in opposite orders, each by more than any stated margin, and it's otherwise too close to tell if one is within that margin. Signs are counted likewise. A percentage is null where the mean size is within the margin. Agreement between methods doesn't show that they're right.", "quantities": [{"quantity": "the relaxation volume with the Fermi level tied to the valence band's edge, in Å³", "methods_and_checks": ["Plane-wave PAW DFT, from supercells' stresses, with each method on its own lattice. Against measurements, and as a share of their mean size, HSE06 missed the volumes of 12 dopants in Si, Ge, GaAs and diamond by 20% on average, the pressure shifts of 16 levels in Si, Ge, GaAs and InP by 19%, and the traceless dipoles of 6 defects in Si and diamond by 26%, with every clear sign right. Most of those levels' shifts are largely the band's own. No other host was checked, and so no oxide or nitride."], "members": [{"member": "Al on a site of Sc", "HSE06": -5.3, "DD-r²SCAN": -5.6, "r²SCAN": -5.5}, {"member": "Mg on a site of Sc", "HSE06": -0.8, "DD-r²SCAN": -1.0, "r²SCAN": -1.0}, {"member": "Zr on a site of Sc", "HSE06": 6.3, "DD-r²SCAN": 6.2, "r²SCAN": 6.3}], "agreement": {"margin": 0.7, "all methods": {"on_each_member's_sign": {"agree": 3, "disagree": 0}, "on_each_pair's_order": {"agree": 3, "disagree": 0}}, "DD-r²SCAN against HSE06": {"on_each_member's_sign": {"agree": 3, "disagree": 0}, "on_each_pair's_order": {"agree": 3, "disagree": 0}, "mean_difference": -0.2, "mean_absolute_difference_as_percent_of_the_mean_size": 4.8, "mean_absolute_difference_in_changes_between_members_as_percent_of_their_mean_size": 1.7}, "r²SCAN against HSE06": {"on_each_member's_sign": {"agree": 3, "disagree": 0}, "on_each_pair's_order": {"agree": 3, "disagree": 0}, "mean_difference": -0.133, "mean_absolute_difference_as_percent_of_the_mean_size": 3.2, "mean_absolute_difference_in_changes_between_members_as_percent_of_their_mean_size": 1.7}}}]}